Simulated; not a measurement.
{"series": "Adsorption of light diatomic gases on hydroxylated β-Ga₂O₃(010), with 5.8 terminal OH and 5.8 bridging OH per nm²", "what_changes": "the molecule", "about": "These values are gathered from the members' own records, and the series may have further members that aren't given here. A pair of members is compared in the methods that have both. The methods disagree on it if two put it in opposite orders, each by more than any stated margin, and it's otherwise too close to tell if one is within that margin. Signs are counted likewise. A percentage is null where the mean size is within the margin. Agreement between methods doesn't show that they're right.", "quantities": [{"quantity": "adsorption energy, in eV", "methods_and_checks": ["Plane-wave PAW DFT, with one adsorbate in a periodic slab's cell. A learned potential proposed the poses, r²SCAN+rVV10 relaxed the best, and the other functionals took its lowest structure, which they relaxed again on metals and left as it was elsewhere, so another form may be lower in them. Each value is for the lowest structure found in which the adsorbate stays whole, counted from the clean slab and the free adsorbate, and is negative for binding. A member that reacted in every start, or in effect in its lowest structure, is missing. Reactions weren't searched for and no barrier was calculated, so a member with no remark on a lower product may be only metastable too. Members can also differ in their cell, as each one's coverage shows, and unlike surfaces in their slab's thickness and in how fully they're ended."], "members": [{"member": "H2", "note": "0.7 per nm²; no bond to the surface; counted from a metastable form of the clean slab; its class is unchecked against measurements", "r²SCAN+rVV10": -0.12, "rev-vdW-DF2": -0.08, "RPBE-D3": -0.1, "HSE06-D3": -0.12, "ωB97M-V": -0.13}, {"member": "N2", "note": "0.7 per nm²; no bond to the surface; counted from a metastable form of the clean slab; its class is unchecked against measurements", "r²SCAN+rVV10": -0.2, "rev-vdW-DF2": -0.15, "RPBE-D3": -0.16, "HSE06-D3": -0.19, "ωB97M-V": -0.2}, {"member": "CO", "note": "0.7 per nm²; C partly bonded to the surface's Ga at 2.43 Å; counted from a metastable form of the clean slab; its class is unchecked against measurements", "r²SCAN+rVV10": -0.34, "rev-vdW-DF2": -0.23, "RPBE-D3": -0.17, "HSE06-D3": -0.26, "ωB97M-V": -0.26}, {"member": "NO", "note": "0.7 per nm²; N partly bonded to the surface's Ga at 2.46 Å, hydrogen-bonded; counted from a metastable form of the clean slab; its class is unchecked against measurements", "r²SCAN+rVV10": -0.37, "rev-vdW-DF2": -0.28, "RPBE-D3": -0.2, "HSE06-D3": -0.22, "ωB97M-V": -0.26}, {"member": "O2", "note": "0.7 per nm²; no bond to the surface; counted from a metastable form of the clean slab; its class is unchecked against measurements", "r²SCAN+rVV10": -0.22, "rev-vdW-DF2": -0.13, "RPBE-D3": -0.11, "HSE06-D3": -0.12, "ωB97M-V": -0.19}], "agreement": {"margin": 0.05, "all methods": {"on_each_member's_sign": {"agree": 5, "disagree": 0}, "on_each_pair's_order": {"agree": 5, "disagree": 0, "too_close_to_tell": 5}}, "rev-vdW-DF2 against r²SCAN+rVV10": {"on_each_member's_sign": {"agree": 5, "disagree": 0}, "on_each_pair's_order": {"agree": 7, "disagree": 0, "too_close_to_tell": 3}, "mean_difference": 0.076, "mean_absolute_difference_as_percent_of_the_mean_size": 30.4, "mean_absolute_difference_in_changes_between_members_as_percent_of_their_mean_size": 28.1}, "RPBE-D3 against r²SCAN+rVV10": {"on_each_member's_sign": {"agree": 5, "disagree": 0}, "on_each_pair's_order": {"agree": 5, "disagree": 0, "too_close_to_tell": 5}, "mean_difference": 0.102, "mean_absolute_difference_as_percent_of_the_mean_size": 40.8, "mean_absolute_difference_in_changes_between_members_as_percent_of_their_mean_size": 67.2}, "HSE06-D3 against r²SCAN+rVV10": {"on_each_member's_sign": {"agree": 5, "disagree": 0}, "on_each_pair's_order": {"agree": 6, "disagree": 0, "too_close_to_tell": 4}, "mean_difference": 0.068, "mean_absolute_difference_as_percent_of_the_mean_size": 27.2, "mean_absolute_difference_in_changes_between_members_as_percent_of_their_mean_size": 60.9}, "ωB97M-V against r²SCAN+rVV10": {"on_each_member's_sign": {"agree": 5, "disagree": 0}, "on_each_pair's_order": {"agree": 8, "disagree": 0, "too_close_to_tell": 2}, "mean_difference": 0.042, "mean_absolute_difference_as_percent_of_the_mean_size": 18.4, "mean_absolute_difference_in_changes_between_members_as_percent_of_their_mean_size": 50.0}}}]}